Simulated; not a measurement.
{"material": "amorphous Si₅₃La₄₇ oxide", "family": "silicate, aluminate and oxynitride glasses", "design": {"Al": 0, "Mg": 0, "Sr": 0, "La": 47, "Y": 0, "Sc": 0, "Ta": 0, "Ti": 0, "nitrogen": 0}, "nominal_atomic_percent": {"Si": 19.17, "La": 17.0, "O": 63.83}, "method": "One small cell of this glass, which a learned potential quenched from the melt. r²SCAN in the DFT code relaxed the atoms without spin, in a cell whose volume the potential had set, and HSE06 was run on the result. A gap lies between a cell's highest filled and lowest empty levels at Γ, so tail and defect states count. The formation energy is from the elements' crystals and O₂ and N₂ molecules, with no correction. The quench is many orders of magnitude faster than any real melt's, and the glass has no hydrogen or pores, so a deposited film may be denser or lighter. This composition may crystallise or unmix when it is really melted.", "check_against_measurements": "None of these values has been checked against measurements.", "atoms_in_the_cell": {"La": 14, "O": 53, "Si": 16}, "shows_crystalline_order": false, "formation_energy_ev_per_atom": -3.322, "r2scan_gap_ev": 4.473, "hse06_gap_ev": 5.755, "relaxation": {"converged": true, "steps": 7, "energy_change_ev": -0.12, "largest_force_left_ev_per_angstrom": 0.018}, "structure_from_the_learned_potential": {"cubic_cell_side_angstrom": 10.71, "positions_angstrom": {"La": [[2.847, 8.696, 7.297], [5.855, 6.558, 9.354], [10.0, 4.884, 8.759], [3.015, 2.875, 9.411], [2.25, 8.625, 2.545], [8.409, 9.939, 3.239], [10.668, 8.304, 9.99], [7.748, 4.378, 3.911], [9.726, 0.255, 7.287], [0.116, 4.682, 2.012], [5.115, 0.554, 1.338], [5.317, 6.623, 5.299], [4.929, 1.461, 5.641], [3.952, 4.835, 1.996]], "O": [[3.575, 0.436, 10.024], [0.718, 9.202, 6.375], [3.483, 5.081, 10.05], [0.206, 8.88, 3.764], [9.576, 1.44, 0.813], [5.545, 5.138, 3.601], [7.566, 1.514, 2.639], [9.787, 6.204, 0.267], [1.749, 4.341, 5.44], [5.594, 0.069, 3.832], [3.926, 8.735, 4.649], [7.17, 10.098, 0.962], [7.74, 4.502, 8.347], [4.674, 2.863, 0.569], [7.158, 2.313, 0.126], [4.595, 8.992, 2.159], [1.095, 1.598, 3.705], [8.584, 6.25, 2.597], [9.09, 8.389, 5.607], [2.297, 6.063, 3.537], [3.728, 7.567, 9.325], [2.135, 3.298, 1.987], [3.001, 6.58, 6.122], [1.323, 6.603, 9.104], [5.599, 3.224, 8.877], [0.481, 2.176, 6.161], [2.914, 0.611, 2.193], [6.462, 3.141, 6.252], [9.511, 0.795, 4.845], [7.563, 7.604, 0.148], [1.432, 9.992, 8.761], [3.74, 2.456, 3.87], [6.182, 4.928, 0.265], [3.087, 2.392, 6.905], [9.46, 8.52, 1.45], [7.435, 10.668, 7.146], [4.904, 9.921, 7.11], [6.839, 8.027, 7.065], [6.352, 9.202, 9.26], [1.609, 9.522, 0.52], [8.88, 9.67, 9.516], [9.192, 7.013, 7.874], [5.485, 5.368, 7.359], [9.958, 3.442, 4.121], [8.679, 3.728, 1.757], [1.232, 1.326, 10.356], [0.472, 6.716, 5.347], [7.778, 6.058, 5.663], [9.829, 1.973, 8.856], [6.517, 8.375, 4.003], [0.162, 3.618, 10.623], [1.303, 3.853, 8.012], [2.334, 6.726, 0.901]], "Si": [[7.585, 9.249, 10.393], [6.408, 4.033, 7.597], [8.289, 7.287, 6.572], [6.004, 3.409, 10.489], [0.011, 8.301, 5.241], [8.762, 7.061, 1.238], [8.244, 2.234, 1.385], [5.163, 9.211, 3.681], [2.064, 10.622, 10.14], [2.49, 1.98, 2.935], [6.393, 9.566, 7.623], [1.911, 5.93, 5.115], [2.672, 6.501, 10.018], [10.547, 2.024, 4.626], [10.483, 2.069, 10.31], [1.707, 3.201, 6.595]]}}, "structure_relaxed_by_dft": {"cubic_cell_side_angstrom": 10.71, "positions_angstrom": {"La": [[2.837, 8.732, 7.313], [5.793, 6.557, 9.403], [9.993, 4.902, 8.73], [3.049, 2.896, 9.402], [2.252, 8.695, 2.552], [8.419, 9.905, 3.242], [10.705, 8.299, 10.011], [7.763, 4.39, 3.918], [9.738, 0.227, 7.315], [0.086, 4.676, 1.982], [5.134, 0.531, 1.312], [5.297, 6.633, 5.312], [4.961, 1.474, 5.592], [3.938, 4.773, 2.09]], "O": [[3.574, 0.45, 10.003], [0.691, 9.125, 6.412], [3.497, 5.129, 10.122], [0.19, 8.876, 3.794], [9.589, 1.453, 0.814], [5.561, 5.115, 3.649], [7.593, 1.496, 2.645], [9.745, 6.192, 0.234], [1.808, 4.35, 5.448], [5.58, 0.07, 3.79], [3.935, 8.733, 4.621], [7.219, 10.093, 0.956], [7.757, 4.466, 8.328], [4.691, 2.852, 0.577], [7.163, 2.29, 0.13], [4.6, 8.986, 2.132], [1.196, 1.533, 3.817], [8.555, 6.245, 2.578], [9.063, 8.366, 5.59], [2.418, 6.098, 3.597], [3.663, 7.603, 9.368], [2.082, 3.259, 2.009], [2.966, 6.642, 6.179], [1.301, 6.565, 9.083], [5.597, 3.191, 8.875], [0.459, 2.221, 6.188], [2.929, 0.584, 2.196], [6.447, 3.164, 6.234], [9.54, 0.791, 4.848], [7.541, 7.611, 0.139], [1.4, 10.052, 8.751], [3.806, 2.493, 3.775], [6.212, 4.905, 0.245], [3.086, 2.357, 6.87], [9.48, 8.491, 1.457], [7.436, 10.679, 7.105], [4.906, 9.945, 7.096], [6.817, 8.041, 7.058], [6.341, 9.258, 9.253], [1.594, 9.572, 0.508], [8.889, 9.653, 9.488], [9.178, 7.021, 7.869], [5.459, 5.359, 7.419], [10.023, 3.406, 4.061], [8.647, 3.731, 1.747], [1.255, 1.381, 10.354], [0.456, 6.672, 5.309], [7.746, 6.048, 5.688], [9.828, 1.959, 8.855], [6.519, 8.378, 3.973], [0.135, 3.634, 10.605], [1.351, 3.857, 8.02], [2.175, 6.77, 0.889]], "Si": [[7.592, 9.257, 10.364], [6.4, 4.028, 7.601], [8.265, 7.288, 6.58], [6.019, 3.387, 10.485], [10.692, 8.256, 5.251], [8.748, 7.056, 1.219], [8.25, 2.221, 1.382], [5.166, 9.209, 3.655], [2.053, 10.663, 10.129], [2.506, 1.953, 2.935], [6.395, 9.59, 7.608], [1.936, 5.949, 5.144], [2.619, 6.505, 10.04], [10.589, 2.007, 4.634], [10.486, 2.076, 10.304], [1.723, 3.206, 6.599]]}}, "run_times": ["a learned potential's quench at 7 K/ps in LAMMPS, 4 melts to a run, 4 runs (398 to 401 atoms): 2,979 to 4,311 s each on 4 vCPUs (AMD EPYC).", "a learned potential's quench of 6 small cells in LAMMPS (80 atoms): 288 s on 4 vCPUs (AMD EPYC).", "r²SCAN relaxation, 6 runs (80 to 83 atoms): 33 to 93 s each on 16 vCPUs (AMD EPYC, Intel Xeon).", "r²SCAN single point, 6 runs (80 to 83 atoms): 6 to 13 s each on 16 vCPUs (AMD EPYC, Intel Xeon).", "HSE06 single point, 6 runs (80 to 83 atoms): 16 to 27 s each on 16 vCPUs (AMD EPYC, Intel Xeon)."]}